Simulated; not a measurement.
{"property": "how strain changes a point defect's energies", "host": "zinc-blende ZnSe", "formula": "ZnSe", "defect": "Cl on a site of Se paired with a vacancy of Zn", "symbol": "Cl_Se–v_Zn", "method": "Plane-wave PAW DFT, in a supercell of 256 sites with one k-point away from Γ, Gaussian smearing of 0.01 eV and no symmetry, at 0 K and without vibrations, dispersion or spin–orbit coupling. Each charge starts from its own lowest site, structure and spin, which a search of many sites, rebonded shapes and random moves had found in r²SCAN and HSE06, without strain and with an older build. HSE06 relaxed the atoms to 0.005 eV/Å without strain, and to 0.01 at each strain of the series. DD-r²SCAN and r²SCAN each moved the atoms again, without strain. Each method has its own lattice and elastic constants, and its cutoff's middle is 390 eV in HSE06, 450 eV in DD-r²SCAN and 450 eV in r²SCAN. DD-r²SCAN is a dielectric-dependent global hybrid on r²SCAN, whose 15.6% of exact exchange is the inverse of r²SCAN's optical permittivity. G₀W₀ gives only the slope of the host's gap, on r²SCAN's orbitals and lattice and among 6×6×6 k-points. Each relaxed cell was searched for lower electronic states. A strained one starts from the unstrained structure and magnetic order, so another form may come lower under strain. Dipoles come from the stress less the perfect supercell's, averaged over the defect's own symmetry. Charged formation energies have Kumagai and Oba's correction, with r²SCAN's static permittivity and its slope in the strain. Their dipoles take the band edge's own slope, in place of the program's estimated offset.", "known_error": "Against measurements, and as a share of their mean size, HSE06 missed the volumes of 12 dopants in Si, Ge, GaAs and diamond by 20% on average, the pressure shifts of 16 levels in Si, Ge, GaAs and InP by 19%, and the traceless dipoles of 6 defects in Si and diamond by 26%, with every clear sign right. Most of those levels' shifts are largely the band's own. No other host was checked, and so no oxide or nitride.", "definitions": "Strain and stress are positive in tension. The conventional cell's a lies along x and its b in the plane of x and y, and tensors are listed as xx, yy, zz, yz, xz and xy. The elastic dipole is minus the formation energy's slope in the strain, with the atoms' chemical potentials fixed. The relaxation volume is that energy's slope in the pressure, where 1 Å³ is 6.24 meV/GPa. It's the crystal's change of volume at a fixed number of sites. An atom's listed neighbours are only its nearest, and may leave out bonds that are over about a tenth longer. So these volumes and the series leave out the new site that a vacancy's atom may take elsewhere, which its formation volume and enthalpy would include. A charged defect's values depend on where its electrons go, and have the Fermi level tied to the valence band's top unless they name the conduction band. Where a strain splits either edge, dipoles and slopes take its mean, while the series takes the highest valence state and the lowest conduction one. Under biaxial strain the crystal is a film on the named plane with a free face, and under uniaxial stress a bar along the named direction with free sides, both by linear elasticity. Slopes are for the printed orientation under each equivalent plane or direction. The series takes at each sign the one that lowers the energy most, as if the defect could turn.", "notes": ["By the search it can also take the charge +1, at which it wasn't strained."], "host_crystal": {"space_group": "F-43m", "a_b_c_Å": {"HSE06": [5.701, 5.701, 5.701], "DD-r²SCAN": [5.664, 5.664, 5.664], "r²SCAN": [5.667, 5.667, 5.667]}, "volume_per_atom_Å3": {"HSE06": 23.16, "DD-r²SCAN": 22.71, "r²SCAN": 22.74}, "bulk_modulus_GPa": {"HSE06": 62, "DD-r²SCAN": 67, "r²SCAN": 65}, "elastic_constants_in_HSE06_GPa": {"C11": 87, "C12": 50, "C44": 40}, "band_gap_eV": {"HSE06": 2.34, "DD-r²SCAN": 2.82, "r²SCAN": 1.88}, "gap_under_pressure_meV_per_GPa": {"HSE06": 72.1, "DD-r²SCAN": 69.9, "r²SCAN": 65.6, "G₀W₀": 77.5}, "dipole_to_add_per_unit_charge_for_the_conduction_band_in_HSE06_eV": [4.5, 4.5, 4.5, 0.0, 0.0, 0.0]}, "states": [{"charge": -1, "net_spin_μB": 0, "structure_in_HSE06": {"point_group_within_0.04_Å": "3m", "in_words": "One Cl has 3 Zn at 2.49 Å, and lies 0.25 Å from a site of Se, which in the perfect crystal has 4 neighbours at a mean 2.47 Å. A site of Zn, which in the perfect crystal has 4 neighbours at a mean 2.47 Å, is empty, with 3 Se at 2.31 Å and 1 Cl at 2.72 Å from its middle.", "nearest_atoms_Å": ["Cl 0.79 0.79 0.79", "Se -2.12 0.55 -2.12", "Se -2.12 -2.12 0.55", "Se 0.55 -2.12 -2.12", "Zn 2.12 2.12 -0.83", "Zn -0.83 2.12 2.12", "Zn 2.12 -0.83 2.12"]}, "Bader_charges_and_volumes_in_HSE06": "Cl -0.65 e and 30.5 Å³; the perfect host's Se -0.86 e and 31.6 Å³; the perfect host's Zn +0.86 e and 14.7 Å³", "elastic_dipole_eV": {"HSE06": [-3.9, -3.9, -3.9, 0.3, 0.3, 0.3], "DD-r²SCAN": [-4.6, -4.6, -4.6, 0.3, 0.3, 0.3], "r²SCAN": [-4.7, -4.7, -4.7, 0.3, 0.3, 0.3]}, "relaxation_volume_Å3": {"HSE06": -10.1, "DD-r²SCAN": -11.0, "r²SCAN": -11.5}, "relaxation_volume_with_the_Fermi_level_at_the_conduction_band_Å3": {"HSE06": -21.6, "DD-r²SCAN": -22.2, "r²SCAN": -22.0}, "slopes_of_the_formation_energy": {"meV_per_%_of_biaxial_strain": {"(0 0 1), (0 1 0), (1 0 0)": {"HSE06": 33, "DD-r²SCAN": 38, "r²SCAN": 39}}, "meV_per_%_of_strain_under_uniaxial_stress": {"[1 1 0], [0 1 1], [1 0 1]": {"HSE06": 13, "DD-r²SCAN": 16, "r²SCAN": 17}, "[1 -1 0], [1 0 -1], [0 1 -1]": {"HSE06": 20, "DD-r²SCAN": 22, "r²SCAN": 23}}}}], "agreement_of_the_methods": "Each of the defect's volumes and slopes has 3 methods. Of the 5 that aren't close to zero, they agree on every sign, and their range is a median 13% of the largest size.", "series_in_HSE06": {"hydrostatic_pressure": {"volume_change_%": [-1.5, 0.0, 1.5], "pressure_GPa": [0.97, 0.0, -0.9], "band_gap_eV": [2.405, 2.338, 2.271], "charge_-1": {"change_in_formation_energy_meV": [-68, 0, 51], "mean_distance_from_Cl_to_its_3_nearest_Zn_Å": [2.473, 2.488, 2.503], "mean_distance_from_an_empty_site_of_Zn_to_its_neighbours_Å": [2.372, 2.415, 2.458]}}, "biaxial_strain_on_(0 0 1)_unless_another_is_named": {"strain_%": [-2.0, -1.0, 0.0, 1.0, 2.0], "stress_GPa": [-1.68, -0.82, 0.0, 0.77, 1.49], "volume_change_per_unit_strain": 0.85, "band_gap_eV": [2.349, 2.346, 2.338, 2.247, 2.16], "rise_of_the_valence_top_beyond_its_mean_slope_meV": [60, 28, 0, 51, 98], "what_spin–orbit_coupling_would_add_to_that_rise_meV": [1, 0, 0, -23, -39], "charge_-1": {"change_in_formation_energy_meV": [-154, -69, 0, -24, -56], "mean_distance_from_Cl_to_its_3_nearest_Zn_Å": [2.471, 2.479, 2.488, 2.497, 2.506], "mean_distance_from_an_empty_site_of_Zn_to_its_neighbours_Å": [2.368, 2.391, 2.415, 2.441, 2.467]}}, "uniaxial_stress_along_[1 1 0]_unless_another_is_named": {"strain_%": [-1.0, 0.0, 1.0], "stress_GPa": [-0.81, 0.0, 0.78], "volume_change_per_unit_strain": 0.43, "band_gap_eV": [2.31, 2.338, 2.292], "rise_of_the_valence_top_beyond_its_mean_slope_meV": [45, 0, 26], "what_spin–orbit_coupling_would_add_to_that_rise_meV": [-20, 0, -5], "charge_-1": {"direction": ["[1 -1 0]", null, "[1 1 0]"], "change_in_formation_energy_meV": [-68, 0, -15], "mean_distance_from_Cl_to_its_3_nearest_Zn_Å": [2.481, 2.488, 2.49], "mean_distance_from_an_empty_site_of_Zn_to_its_neighbours_Å": [2.404, 2.415, 2.429]}}}, "run_times": ["HSE06 relaxation and search for lower states of the perfect supercell, in the DFT code (256 atoms): 89 s on one H100.", "HSE06 relaxation and search for lower states, in the DFT code (255 atoms): 100 s on one H100.", "HSE06 relaxations and searches for lower states under strain of the perfect supercell, in the DFT code, 4 runs (256 atoms): 170 to 328 s each on one H100.", "HSE06 relaxations and searches for lower states under strain, in the DFT code (255 atoms): 726 s on one H100.", "DD-r²SCAN relaxation and search for lower states of the perfect supercell, in the DFT code (256 atoms): 132 s on one H100.", "DD-r²SCAN relaxation and search for lower states, in the DFT code (255 atoms): 136 s on one H100.", "r²SCAN relaxation and search for lower states of the perfect supercell, in the DFT code (256 atoms): 343 s on 32 vCPUs (Intel Xeon).", "r²SCAN relaxation and search for lower states, in the DFT code (255 atoms): 507 s on 32 vCPUs (Intel Xeon 6975P-C)."]}